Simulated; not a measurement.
{"formula": "Nb6SbTe", "space_group": "Pm-3", "property": "Bader charges", "method": {"name": "r²SCAN, with Bader's analysis of the density", "program": "our DFT code", "known_error": "In our tests on over 100 crystals, our DFT code's and VASP's mean charges of an element differed by 0.01 e in the median, and by about 0.3 e at most, in perchlorates, where our DFT code's match a calculation with all the electrons."}, "notes": ["A Bader charge is not an oxidation state: in a salt it's usually smaller, and in an alloy it also counts how the atoms share the space.", "Our own script averages the atoms' charges, and gives any maximum of the density on a bond between two like atoms of a non-metal or metalloid to those atoms.", "Electrons between the atoms, as in an electride, count as an atom's unless the density has a maximum there.", "The values leave out spin–orbit coupling."], "values": {"mean_charges_e": {"Nb": 0.38, "Sb": -1.11, "Te": -1.19}, "mean_basin_volumes_Å3": {"Nb": 16.7, "Sb": 23.0, "Te": 23.6}}, "structure": {"cell": {"a": 5.272}, "sites": [["Nb", "6f", 0.2501, 0, 0.5], ["Sb", "1a", 0, 0, 0], ["Te", "1b", 0.5, 0.5, 0.5]], "relaxed_in": "r²SCAN", "starting_structure": "a guess, made by putting other elements into another crystal's structure, and relaxing or resizing it with learned potentials"}, "ground_state": {"method": "r²SCAN", "program": "our DFT code", "energy_above_hull_meV_per_atom": 1, "magnetic_order": "none"}, "run_times": {"this_property": ["Our DFT code, r²SCAN single point with Bader charges (8 atoms, 686 k-points): 17 s on 4 vCPUs (AMD EPYC)."]}}